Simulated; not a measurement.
{"material": "Pn-3m Cu₂O(111) on Fm-3m SnF₃(111)", "family": "junctions of semiconductors and insulators", "design": {"substrate": "SnF3", "film": "Cu2O", "fit": 1}, "method": "One abrupt interface between two stoichiometric slabs in vacuum, at 0 K, with the film strained to the substrate. Indices are on the axes of each space group's standard setting. Each crystal was relaxed beforehand in r²SCAN+rVV10 in VASP. The learned potential PET-MAD ranked its faces and endings, and with D3 chose the arrangement, and but for magnetic metals and some other magnets set the film's thinning and inner displacements and each slab's far face, which DFT holds as they are. r²SCAN+rVV10 in our DFT code (PAW, 480 eV, dipole correction) relaxed up to 6 Å on each side of the interface, and the same atoms of each slab alone, for up to three pairs of endings. The values are those of the pair with the highest work of separation less the cost of its two cuts, which is the potential's less what the bare slabs gain in DFT. Band edges are those of the unstrained bulk crystals in HSE06, plus any spin–orbit shift from r²SCAN in VASP, lined up by the atoms' potentials in each slab's middle, and followed to the interface along any field there.", "check_against_measurements": {"summary": "The valence offsets were compared with published measurements on 103 pairs, whatever face was measured, and the conduction offsets on 40, many of them derived from measured gaps. They were 0.91 and 0.93 eV off (root mean square). Half of the valence offsets were within 0.38 eV, but 19 missed by over 1 eV, and the worst by 3.9 eV. Sorted afterwards, those with a face that is said to be made neutral by a partly filled plane, or with a warning of a field, did no better than predicting no change, and those with a gap of over 6 eV were about 1.2 eV off. The work and the dipole are unchecked. About a fifth of the library was added after this comparison: most of its magnets, ordered alloys and semimetals, every crystal of over 24 atoms, and those with Pr, Nd or a noble gas.", "properties": {"valence offset": {"bar": "missed, with a mean error in a change of 0.92 eV, against a bar of 0.35 and 1.76 for predicting no change", "least_change_taken_as_resolved": "0.95 eV"}, "conduction offset": {"bar": "missed, with a mean error in a change of 0.70 eV, against a bar of 0.35 and 1.42 for predicting no change", "least_change_taken_as_resolved": "0.95 eV"}}}, "known_limit": "Our DFT code often warns that a k-mesh, which is shifted off Γ, lacks the crystal's symmetry. For 107 bulk crystals with that warning, the HSE06 gaps were within 0.1 eV of VASP's. Its effect on the slabs is untested.", "warnings": ["Nothing tests how far the two crystals would react in time, or whether this interface could be grown. Other faces, endings or oxygen contents can give very different values."], "caution": "Some of these results are doubtful; see the notes after them.", "substrate": {"formula": "SnF3", "space_group": "Fm-3m", "lattice_lengths_A": [8.683, 8.683, 8.683], "face": "(111)", "cells_in_the_ending": 2, "outer_planes_before_relaxing": "Sn, F₆ at 1.4 Å, Sn₂ at 2.5 Å", "on_the_relaxed_bare_face": "each element's outermost atom lies at a depth of 0.0 Å for F and 0.2 Å for Sn", "hse06_gap_eV": 3.97, "r2scan_rvv10_gap_without_spin_orbit_coupling_eV": 3.2, "spin_orbit_coupling_included": true, "bare_ionisation_energy_eV": 7.57, "bare_electron_affinity_eV": 3.6}, "film": {"formula": "Cu2O", "space_group": "Pn-3m", "lattice_lengths_A": [4.24, 4.24, 4.24], "face": "(111)", "cells_in_the_ending": 1, "outer_planes_before_relaxing": "O, Cu₄ at 0.6 Å, O at 1.2 Å, O at 2.4 Å", "on_the_relaxed_bare_face": "each element's outermost atom lies at a depth of 0.0 Å for O and 0.5 Å for Cu", "note": "The lattice lengths are the unstrained crystal's, and the bare levels the strained film's.", "hse06_gap_eV": 1.95, "r2scan_rvv10_gap_without_spin_orbit_coupling_eV": 0.79, "spin_orbit_coupling_included": true, "bare_ionisation_energy_eV": 5.57, "bare_electron_affinity_eV": 3.62}, "fit": "2 cells of Cu₂O(111) on 2 of SnF₃(111), with [10-1] along [1-10], in 65.3 Å² and 172 atoms; the film is strained by +2.4% and +2.4% in the plane and −4.0% along its normal", "values": {"valence_offset_eV": 2.33, "conduction_offset_eV": 0.31, "work_of_separation_J_per_m2": 0.63, "shortest_distance_across_A": 1.92, "interface_dipole_eV": 0.33, "alignment": "staggered (type II), with the lower conduction edge in SnF₃ and the higher valence edge in Cu₂O"}, "standard_errors": {}, "definitions": {"valence_offset_eV": "The film's valence edge less the substrate's.", "conduction_offset_eV": "The film's conduction edge less the substrate's.", "work_of_separation_J_per_m2": "The energy to part the interface into two relaxed slabs, with the film still strained.", "shortest_distance_across_A": "The shortest distance between an atom of the substrate and one of the film.", "interface_dipole_eV": "How far joining raises the film's levels against the substrate's, from where a common vacuum level puts them."}, "search": ["the learned potential PET-MAD, with D3's dispersion, relaxed 32 placings, and has a work of separation of 0.69 J/m² for this one", "SnF₃(111) is made neutral by a partly filled outer plane, and ends, before relaxing and in 2 cells of its face, in Sn, F₆ at 1.4 Å, Sn₂ at 2.5 Å", "Cu₂O ends, before relaxing and in one cell of its face, in O, Cu₄ at 0.6 Å, O at 1.2 Å, O at 2.4 Å"], "other_endings": [], "bonding": "shortest distance across 1.92 Å (Cu–F, the film's atom first); contacts within 1.17 times their covalent radii and 0.7 Å of both atoms' shortest: Cu–F 3.1 per nm² at 1.92–1.93 Å, O–Sn 1.5 per nm² at 2.13 Å, Cu–Sn 1.5 per nm² at 2.72 Å", "structure": {"cell_A": [[-3.07, 5.317, 0.0], [-9.209, -5.317, 0.0], [0.0, 0.0, 51.84]], "symbols": "Sn F F F F F F Sn Sn F F F F F F Sn Sn F F F F F F Sn Sn F F F F F F Sn Sn F F F F F F Sn Sn F F F F F F Sn Sn F F F F F F Sn Sn F F F F F F Sn O Cu Cu Cu Cu O O Cu Cu Cu Cu O O Cu Cu Cu Cu O O Cu Cu Cu Cu O O Cu Cu Cu Cu O O Cu Cu Cu Cu O O Cu Cu Cu Cu O O Cu Cu Cu Cu O O Cu Cu Cu Cu O O Cu Cu Cu Cu O O Cu Cu Cu Cu O O Cu Cu Cu Cu O O Cu Cu Cu Cu O O Cu Cu Cu Cu O O Cu Cu Cu Cu O O Cu Cu Cu Cu O O Cu Cu Cu Cu O O Cu Cu Cu Cu O", "substrate_atoms": 64, "positions_from_the_learned_potential_A": [[-9.88, 1.34, 6.72], [-8.13, 0.2, 7.48], [-6.34, -2.02, 7.68], [-10.35, 1.04, 8.8], [-9.32, -3.76, 7.32], [-11.1, -0.73, 7.12], [-5.46, 0.43, 6.63], [-9.12, -5.26, 8.6], [-6.27, -0.08, 8.28], [-4.55, -0.47, 9.2], [-6.36, 1.78, 8.99], [-1.62, -0.86, 8.45], [-2.33, 4.03, 9.86], [-9.74, -4.17, 10.1], [-7.16, -0.66, 9.92], [-3.07, -1.72, 10.44], [-9.26, -1.84, 10.57], [-4.47, 2.58, 11.91], [-3.07, 0.15, 11.91], [-7.81, 2.58, 11.91], [-7.54, -2.74, 11.91], [-9.21, 0.15, 11.91], [-1.67, 2.58, 11.91], [-9.21, 1.77, 13.05], [-3.07, 1.77, 13.05], [-1.67, 0.96, 14.2], [-3.07, 3.39, 14.2], [-7.54, -4.35, 14.2], [-7.81, 0.96, 14.2], [-6.14, -1.93, 14.2], [-4.47, 0.96, 14.2], [-0.0, 0.0, 15.56], [-6.14, -0.0, 15.56], [-10.61, -0.96, 16.92], [-9.21, -3.39, 16.92], [-1.67, -0.96, 16.92], [-4.47, -0.96, 16.92], [-6.14, 1.93, 16.92], [-7.81, -0.96, 16.92], [-6.14, 3.54, 18.07], [-9.21, -1.77, 18.07], [-7.81, -2.58, 19.21], [-9.21, -0.15, 19.21], [-7.54, 2.74, 19.21], [-4.74, 2.74, 19.21], [-3.07, -0.15, 19.21], [-10.61, -2.58, 19.21], [-5.98, -3.42, 20.56], [-3.06, 1.85, 20.53], [-6.99, 1.15, 21.4], [-5.5, -1.19, 21.09], [-2.42, 4.1, 21.29], [-1.01, 1.1, 21.51], [-5.09, 3.84, 22.07], [-4.49, 0.94, 22.74], [-3.59, 4.87, 22.68], [-6.11, -0.11, 22.65], [-5.51, -1.5, 23.87], [-7.16, 0.82, 24.11], [-1.57, 0.53, 24.14], [-2.79, 3.63, 23.94], [-8.28, -4.42, 23.24], [-7.8, -1.25, 22.46], [-9.25, -2.4, 23.66], [-7.91, 0.51, 45.21], [-7.76, -3.72, 44.38], [-7.98, 2.24, 44.67], [-6.37, -0.25, 44.64], [-9.42, -0.33, 44.67], [-4.84, -1.26, 44.28], [-7.92, -2.55, 42.89], [-4.85, -1.01, 42.44], [-7.91, -0.78, 42.41], [-6.37, -3.37, 42.28], [-6.37, 1.9, 42.33], [-7.91, 0.99, 41.89], [-4.83, -0.76, 40.6], [-7.9, 1.01, 40.09], [-7.9, -4.31, 40.08], [-9.44, -1.65, 40.09], [-6.36, -1.65, 40.09], [-7.9, -2.53, 39.57], [-7.9, 1.01, 38.25], [-7.9, -2.53, 37.74], [-4.83, -2.53, 37.74], [-6.37, 0.12, 37.74], [-9.43, 0.13, 37.74], [-4.83, -0.76, 37.22], [-7.9, -2.53, 35.91], [-4.83, -0.76, 35.39], [-7.9, -0.76, 35.39], [-6.37, -3.42, 35.39], [-6.36, 1.9, 35.39], [-7.9, 1.01, 34.87], [-4.83, -0.76, 33.56], [-7.9, 1.01, 33.04], [-7.9, -4.31, 33.04], [-9.44, -1.65, 33.04], [-6.36, -1.65, 33.04], [-7.9, -2.53, 32.53], [-7.9, 1.01, 31.21], [-7.9, -2.53, 30.69], [-4.83, -2.53, 30.69], [-6.37, 0.12, 30.69], [-9.43, 0.13, 30.69], [-4.83, -0.76, 30.2], [-7.9, -2.49, 28.87], [-4.82, -0.82, 28.36], [-7.91, -0.72, 28.34], [-6.38, -3.37, 28.27], [-6.39, 1.9, 28.36], [-7.92, 1.04, 27.77], [-4.81, -0.84, 26.53], [-7.43, 0.92, 25.98], [-7.95, -4.16, 26.2], [-9.38, -1.51, 26.27], [-6.43, -1.66, 26.07], [-8.0, -2.46, 25.41], [-1.77, 0.51, 45.21], [-4.69, 1.6, 44.38], [-1.85, 2.24, 44.67], [-3.3, 5.06, 44.64], [-3.28, -0.33, 44.67], [-10.98, -1.26, 44.28], [-4.85, 2.77, 42.89], [-10.99, -1.01, 42.44], [-1.77, -0.78, 42.41], [-3.3, 1.95, 42.28], [-9.44, -3.41, 42.33], [-1.77, 0.99, 41.89], [-10.97, -0.76, 40.6], [-1.76, 1.01, 40.09], [-4.83, 1.01, 40.08], [-3.3, -1.65, 40.09], [-3.3, 3.67, 40.09], [-4.83, 2.78, 39.57], [-1.76, 1.01, 38.25], [-4.83, 2.78, 37.74], [-1.76, 2.78, 37.74], [-0.23, 0.12, 37.74], [-3.3, 0.13, 37.74], [-10.97, -0.76, 37.22], [-4.83, 2.78, 35.91], [-10.97, -0.76, 35.39], [-1.76, -0.76, 35.39], [-3.3, 1.9, 35.39], [-9.43, -3.42, 35.39], [-1.76, 1.01, 34.87], [-10.97, -0.76, 33.56], [-1.76, 1.01, 33.04], [-4.83, 1.01, 33.04], [-3.3, -1.65, 33.04], [-3.3, 3.67, 33.04], [-4.83, 2.78, 32.53], [-1.76, 1.01, 31.21], [-4.83, 2.78, 30.69], [-1.76, 2.78, 30.69], [-0.23, 0.12, 30.69], [-3.3, 0.13, 30.69], [-10.97, -0.76, 30.21], [-4.84, 2.78, 28.89], [-10.97, -0.72, 28.38], [-1.74, -0.76, 28.38], [-3.3, 1.9, 28.34], [-9.44, -3.39, 28.35], [-1.75, 1.02, 27.84], [-10.99, -0.66, 26.55], [-1.73, 0.6, 26.04], [-4.77, 0.99, 26.24], [-3.23, -1.74, 26.21], [-3.36, 3.67, 26.26], [-4.8, 2.71, 25.71]], "relaxed_positions_A": [[-9.88, 1.34, 6.72], [-8.13, 0.2, 7.48], [-6.34, -2.02, 7.68], [-10.35, 1.04, 8.8], [-9.32, -3.76, 7.32], [-11.1, -0.73, 7.12], [-5.46, 0.43, 6.63], [-9.12, -5.26, 8.6], [-6.27, -0.08, 8.28], [-4.55, -0.47, 9.2], [-6.36, 1.78, 8.99], [-1.62, -0.86, 8.45], [-2.33, 4.03, 9.86], [-9.74, -4.17, 10.1], [-7.16, -0.66, 9.92], [-3.07, -1.72, 10.44], [-9.26, -1.84, 10.57], [-4.47, 2.58, 11.91], [-3.07, 0.15, 11.91], [-7.81, 2.58, 11.91], [-7.54, -2.74, 11.91], [-9.21, 0.15, 11.91], [-1.67, 2.58, 11.91], [-9.21, 1.77, 13.05], [-3.07, 1.77, 13.05], [-1.67, 0.96, 14.2], [-3.07, 3.39, 14.2], [-7.54, -4.35, 14.2], [-7.81, 0.96, 14.2], [-6.14, -1.93, 14.2], [-4.47, 0.96, 14.2], [0.0, 0.0, 15.56], [-6.14, 0.0, 15.56], [-10.61, -0.96, 16.92], [-9.21, -3.39, 16.92], [-1.67, -0.96, 16.92], [-4.47, -0.96, 16.92], [-6.14, 1.93, 16.92], [-7.81, -0.96, 16.92], [-6.14, 3.54, 18.07], [-9.21, -1.77, 18.07], [-7.81, -2.58, 19.21], [-9.21, -0.15, 19.21], [-7.54, 2.74, 19.21], [-4.74, 2.74, 19.21], [-3.07, -0.15, 19.21], [-10.61, -2.58, 19.21], [-5.97, -3.4, 20.58], [-3.05, 1.89, 20.58], [-7.02, 1.14, 21.35], [-5.59, -1.22, 21.05], [-2.46, 4.1, 21.22], [-1.07, 1.06, 21.47], [-5.07, 3.78, 22.03], [-4.5, 0.89, 22.61], [-3.61, 4.86, 22.66], [-6.15, -0.12, 22.63], [-5.53, -1.53, 23.81], [-7.15, 0.84, 24.08], [-1.61, 0.47, 24.1], [-2.76, 3.58, 23.84], [-8.3, -4.44, 23.17], [-7.85, -1.24, 22.46], [-9.23, -2.4, 23.74], [-7.92, 0.53, 45.22], [-7.77, -3.7, 44.39], [-8.0, 2.26, 44.67], [-6.38, -0.24, 44.64], [-9.43, -0.31, 44.68], [-4.86, -1.24, 44.29], [-7.93, -2.53, 42.89], [-4.86, -0.99, 42.44], [-7.92, -0.77, 42.41], [-6.39, -3.35, 42.28], [-6.39, 1.92, 42.33], [-7.93, 1.01, 41.9], [-4.84, -0.75, 40.61], [-7.91, 1.03, 40.09], [-7.91, -4.29, 40.09], [-9.45, -1.63, 40.09], [-6.38, -1.63, 40.09], [-7.91, -2.52, 39.57], [-7.91, 1.03, 38.26], [-7.91, -2.52, 37.74], [-4.84, -2.52, 37.74], [-6.38, 0.14, 37.74], [-9.45, 0.14, 37.74], [-4.84, -0.75, 37.23], [-7.91, -2.52, 35.91], [-4.84, -0.75, 35.39], [-7.91, -0.75, 35.39], [-6.38, -3.41, 35.39], [-6.38, 1.91, 35.39], [-7.91, 1.03, 34.88], [-4.84, -0.75, 33.56], [-7.91, 1.03, 33.04], [-7.91, -4.29, 33.04], [-9.45, -1.63, 33.05], [-6.38, -1.63, 33.04], [-7.91, -2.52, 32.53], [-7.91, 1.03, 31.21], [-7.91, -2.52, 30.7], [-4.84, -2.52, 30.69], [-6.38, 0.14, 30.7], [-9.45, 0.14, 30.69], [-4.84, -0.75, 30.19], [-7.9, -2.5, 28.87], [-4.81, -0.79, 28.36], [-7.9, -0.72, 28.35], [-6.37, -3.38, 28.3], [-6.4, 1.9, 28.37], [-7.93, 1.03, 27.76], [-4.79, -0.84, 26.52], [-7.42, 0.95, 25.98], [-7.96, -4.19, 26.18], [-9.37, -1.53, 26.31], [-6.4, -1.65, 26.07], [-7.97, -2.47, 25.45], [-1.78, 0.53, 45.22], [-4.7, 1.62, 44.39], [-1.86, 2.26, 44.67], [-3.31, 5.08, 44.64], [-3.29, -0.31, 44.68], [-10.99, -1.24, 44.29], [-4.86, 2.79, 42.89], [-11.0, -0.99, 42.44], [-1.78, -0.77, 42.41], [-3.32, 1.96, 42.28], [-9.46, -3.4, 42.33], [-1.79, 1.01, 41.9], [-10.98, -0.75, 40.61], [-1.77, 1.03, 40.09], [-4.84, 1.03, 40.09], [-3.31, -1.63, 40.09], [-3.31, 3.69, 40.09], [-4.84, 2.8, 39.57], [-1.77, 1.03, 38.26], [-4.84, 2.8, 37.74], [-1.77, 2.8, 37.74], [-0.24, 0.14, 37.74], [-3.31, 0.14, 37.74], [-10.98, -0.75, 37.23], [-4.84, 2.8, 35.91], [-10.98, -0.75, 35.39], [-1.77, -0.75, 35.39], [-3.31, 1.91, 35.39], [-9.45, -3.4, 35.39], [-1.77, 1.03, 34.88], [-10.98, -0.75, 33.56], [-1.77, 1.03, 33.04], [-4.84, 1.03, 33.04], [-3.31, -1.63, 33.05], [-3.31, 3.69, 33.04], [-4.84, 2.8, 32.53], [-1.77, 1.03, 31.21], [-4.84, 2.8, 30.7], [-1.77, 2.8, 30.69], [-0.24, 0.14, 30.7], [-3.31, 0.14, 30.69], [-10.98, -0.74, 30.2], [-4.85, 2.78, 28.89], [-11.01, -0.72, 28.37], [-1.75, -0.74, 28.39], [-3.3, 1.91, 28.36], [-9.44, -3.39, 28.37], [-1.75, 1.03, 27.83], [-11.01, -0.68, 26.53], [-1.75, 0.6, 26.02], [-4.76, 0.99, 26.17], [-3.22, -1.75, 26.15], [-3.37, 3.65, 26.22], [-4.8, 2.7, 25.6]], "largest_force_eV_per_A": 0.06}, "notes_on_the_results": {"warnings": ["SnF₃'s bare levels, and so the dipole, are those of its partly filled plane, and may be far from a real surface's. So may the line-up, where the crystals hardly bond.", "The joined cell has rearranged, moving an atom of F in SnF₃ by 2.3 Å, and another search could end elsewhere.", "Alone, the slab of SnF₃ has rearranged, moving an atom of F by 2.2 Å. Its bare levels are that slab's, and the work is measured against it."]}, "run_times": ["structure search with the learned potential PET-MAD and D3 (172 atoms): 657 s on 16 vCPUs (AMD EPYC).", "r²SCAN+rVV10 potentials and edges of a bulk crystal in our DFT code, 2 runs (6 to 8 atoms): 5 to 6 s each on 16 vCPUs (AMD EPYC).", "HSE06 band edges of a bulk crystal in our DFT code, 2 runs (6 to 8 atoms): 7 to 9 s each on 16 vCPUs (AMD EPYC).", "r²SCAN+rVV10 relaxation of a slab in our DFT code, 3 runs (64 to 172 atoms): 125 to 3,144 s each on 16 vCPUs (Intel Xeon).", "r²SCAN+rVV10 single point of a slab in our DFT code, 3 runs (64 to 172 atoms): 33 to 289 s each on 16 vCPUs (Intel Xeon)."]}